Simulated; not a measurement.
{"property": "cleavage with guests", "host": "Cu", "host_structure": "fcc", "plane": "(1 1 1)", "guest": "Al on Cu sites", "coverage": "4.52 per nm², which is 1 in 4 of the plane's own cells", "series": ["The cleavage of fcc Cu on (1 1 1), with guests on Cu sites, 1 in 4 cells", "The cleavage of fcc Cu on (1 1 1), with Al on Cu sites"], "definition": "The guests lie in an ordered sheet at the cut. The work of separation is the energy to part the crystal at a cut, per unit area, and so is the sum of the two new faces' energies. The rigid one moves the two sides apart with no atom relaxed, and the traction is its slope with the opening. The relaxed work's change for each guest is the guest's energy on the new face less that in the crystal, which is the segregation energy in Rice and Wang's theory of embrittlement. A negative one weakens the crystal. The number of guests is fixed, as in a fast fracture, and every cell is neutral. The relaxed work takes them from their lowest form in the crystal to their lowest on a face, and the rigid one parts the crystal as it has relaxed around them. The rigid values are those of one cut. The cut one layer further along, or one that leaves the guests on the other half, can be weaker. Other defects of the same atoms in the crystal, such as an interstitial guest beside a vacancy, weren't searched, and may be lower. The z axis is the plane's normal, so a slab's upper face is (1 1 1).", "method": "r²SCAN in VASP 6.6.1 (a patched build), on 28 sites that are 14.4 Å thick, in a cell of 5.05 × 5.05 Å at 60°, with about 12.5 Å of vacuum once they're apart. The learned potential PET-MAD ranked the plane's cuts, of which r²SCAN's lowest was taken, and searched the clean faces for a reconstruction in this cell. It then relaxed the guest from the faces' outermost Cu sites, and from each sort of Cu site in the crystal, in 22 relaxations. r²SCAN relaxed the lowest forms, and every value and structure here is DFT's. In the crystal the plane's lattice and the cell's lean were held, and its height relaxed on the coarser mesh, so the traction at no opening isn't quite zero. The guest was given no moment of its own in its relaxations. Proposed forms in which a layer peels off, or a whole dense plane of a clean face slides onto other sites, were left out, since in a metastable crystal they begin another phase. The slab's middle, with 4 of its atoms, was held as in the crystal. The rest was relaxed on 36 k-points, and the energy is on 108 k-points, with Methfessel–Paxton smearing of 0.3 eV and, where its faces differ, a dipole correction. A relaxation had that only if the slab has a gap and its two vacuum levels differ by over 1 eV. The closed cell has the same points in the plane, and its cut was opened by lengthening its third vector, with fewer points along that as it opens, which can move the curve's tail by up to 3% of the work. All values are from plane waves to 600 eV and the PAW datasets Cu_GW and Al. Stresses were corrected for the basis's Pulay stress. The clean cells were run without spin. PBEsol, RPBE and r²SCAN+rVV10 repeated the key energies, and the traction at r²SCAN's peak, as single points on its structures, strained to their own lattices, but for r²SCAN+rVV10, which is on r²SCAN's. The other functionals had the starting moments of r²SCAN's magnetic states, and tried no others. Bader's charges are from critic2. Neighbours are listed out to 3.08 Å, or to 1.22 times the nearest one's distance if that is more, and gaps are those on the k-mesh. There is no spin–orbit coupling, zero-point motion or temperature.", "known_errors": "On the cases calculated so far, the main method missed its check against published measurements, most of them taken from abstracts or at second hand: against solutes' measured enthalpies of segregation to elements' surfaces, the sign was right in 63 of 69. The size was off by 85% (0.33 eV) at the median of 30, and typically 1.7 times the measured one, and the order was right in 87% of the pairs whose measurements differ by over 30%. In a few tests, a finer k-mesh, a thicker slab or single points in a second code, our DFT code, moved a guest's change in the relaxed work by about 0.01 eV, or under 1% of its cell's work. A harder search of 9 random cases moved none by over 0.01 eV. Those forms are included, but a face, or a guest on a site, may have a lower one too. The changes in the rigid work and the traction depend far more on the guest's form, and on how it lies to the cut: with N in AlN, two equally low forms give the first as 0.0 and −1.0 eV. ", "change_in_the_relaxed_work_eV_per_guest": {"r2SCAN": -0.24, "PBEsol": -0.25, "RPBE": -0.08, "r2SCAN+rVV10": -0.29}, "agreement_on_that_change": "The methods agree on the sign. They span 0.21 eV, or 98% of their mean size.", "change_in_the_relaxed_work_percent": {"r2SCAN": -5.6, "PBEsol": -5.4, "RPBE": -2.6, "r2SCAN+rVV10": -5.7}, "change_in_the_rigid_work_eV_per_guest": {"r2SCAN": -0.22, "PBEsol": -0.22, "RPBE": -0.08, "r2SCAN+rVV10": -0.26}, "change_in_the_peak_traction_percent": {"r2SCAN": -2.4, "PBEsol": -4.6, "RPBE": -1.6, "r2SCAN+rVV10": -3.0}, "agreement_on_the_traction's_change": "The methods agree on the sign. They span 3 percentage points, or 103% of their mean size.", "relaxed_work_of_separation_J_per_m2": {"with_guests": {"r2SCAN": 2.97, "PBEsol": 3.11, "RPBE": 2.17, "r2SCAN+rVV10": 3.51}, "clean": {"r2SCAN": 3.14, "PBEsol": 3.29, "RPBE": 2.22, "r2SCAN+rVV10": 3.72}}, "peak_traction_GPa": {"with_guests": {"r2SCAN": 21.7, "PBEsol": 22.6, "RPBE": 17.1, "r2SCAN+rVV10": 23.3}, "clean": {"r2SCAN": 22.2, "PBEsol": 23.7, "RPBE": 17.3, "r2SCAN+rVV10": 24.0}}, "cut": {"bonds_broken_in_the_cell": "12 Cu–Cu of 2.53 Å", "outermost_atoms": "4 Cu on both faces", "gap_between_its_atomic_planes_ang": 2.06}, "perfect_crystal_r2SCAN": {"space_group": "Fm-3m (225)", "conventional_cell_to_which_the_indices_refer": {"a_ang": 3.573}, "atoms": [{"element": "Cu", "neighbours_ang": "12 Cu at 2.527", "bader_charge_e": 0.0}]}, "guest_in_the_crystal_r2SCAN": {"distance_from_the_cut's_middle_ang": 1.05, "neighbours_ang": "6 Cu at 2.527, 6 Cu at 2.559", "bader_charge_e": 1.67, "expansion_along_the_normal_on_the_coarser_mesh_ang": 0.09, "that_on_the_finer_mesh_estimated_from_its_remaining_stress_ang": 0.06, "starts_on_the_coarser_mesh": [{"start": "one of the search's", "ended": "as the one given"}], "structure": {"cell_ang": [[5.053, 0.0, 0.0], [2.527, 4.376, 0.0], [-2.527, -1.459, 14.528]], "atoms_ang": ["Cu 1.263 0.729 1.059", "Cu 2.527 1.459 3.131", "Cu 3.790 2.188 5.196", "Cu 5.053 2.917 7.258", "Cu 6.317 3.647 9.319", "Cu 7.577 4.374 11.391", "Cu 2.523 2.920 1.062", "Cu 3.790 3.647 3.131", "Cu 5.053 4.377 5.195", "Cu 6.317 5.106 7.258", "Cu 7.580 5.835 9.322", "Cu 8.844 6.568 11.391", "Cu 10.107 7.294 13.491", "Cu 3.790 0.726 1.062", "Cu 5.053 1.459 3.131", "Cu 6.317 2.188 5.195", "Cu 7.580 2.917 7.258", "Cu 8.844 3.647 9.322", "Cu 10.110 4.374 11.391", "Cu 11.370 5.106 13.491", "Cu 5.057 2.920 1.062", "Cu 6.317 3.647 3.134", "Cu 7.580 4.377 5.195", "Cu 8.844 5.106 7.257", "Cu 10.107 5.835 9.322", "Cu 11.370 6.565 11.394", "Cu 12.634 7.294 13.491", "Al 8.844 5.106 13.491"]}}, "guest_on_a_face_r2SCAN": {"face": "upper", "height_over_the_host's_outermost_atom_ang": 0.12, "neighbours_ang": "6 Cu at 2.530, 3 Cu at 2.620", "bader_charge_e": 1.33, "work_function_eV": 4.85, "starts_on_the_coarser_mesh": [{"start": "one of the search's", "ended": "as the one given"}], "structure": {"cell_ang": [[5.053, 0.0, 0.0], [2.527, 4.376, 0.0], [0.0, 0.0, 24.9]], "atoms_ang": ["Cu 1.264 0.729 6.297", "Cu 2.528 1.458 8.337", "Cu 3.791 2.187 10.387", "Cu 5.054 2.917 12.439", "Cu 6.317 3.646 14.496", "Cu 7.581 4.376 16.560", "Cu 2.528 2.917 6.296", "Cu 3.791 3.646 8.337", "Cu 5.054 4.376 10.388", "Cu 6.317 5.105 12.439", "Cu 7.581 5.834 14.504", "Cu 8.844 6.563 16.560", "Cu 10.108 7.293 18.618", "Cu 3.791 0.729 6.296", "Cu 5.054 1.458 8.337", "Cu 6.317 2.187 10.388", "Cu 7.581 2.917 12.439", "Cu 8.844 3.646 14.504", "Cu 10.107 4.376 16.560", "Cu 11.371 5.105 18.618", "Cu 5.054 2.917 6.296", "Cu 6.317 3.646 8.336", "Cu 7.581 4.376 10.388", "Cu 8.844 5.105 12.439", "Cu 10.107 5.834 14.504", "Cu 11.371 6.564 16.556", "Cu 12.634 7.293 18.618", "Al 8.844 5.105 18.737"]}}, "clean_slab_r2SCAN": {"work_function_eV": 4.85, "largest_move_from_the_crystal's_sites_ang": 0.03}, "rigid_opening_with_guests_r2SCAN": {"columns": ["opening_ang", "energy_J_per_m2", "traction_GPa"], "rows": ["0 | 0.0 | 0.88", "0.25 | 0.284 | 18.4", "0.45 | 0.696 | 21.7", "0.65 | 1.123 | 20.6", "0.9 | 1.594 | 17.0", "1.4 | 2.256 | 9.99", "2.2 | 2.759 | 3.4", "apart | 2.988 | –"]}, "rigid_opening_clean_r2SCAN": {"columns": ["opening_ang", "energy_J_per_m2", "traction_GPa"], "rows": ["0 | 0.0 | -0.19", "0.25 | 0.274 | 18.7", "0.45 | 0.694 | 22.2", "0.65 | 1.133 | 21.2", "0.9 | 1.622 | 17.8", "1.4 | 2.318 | 10.5", "2.2 | 2.866 | 4.09", "apart | 3.148 | –"]}, "run_times": ["r²SCAN relaxation of the crystal, in VASP (1 atoms): 227 s on 16 vCPUs (AMD EPYC).", "a search of cuts and their faces on the learned potential PET-MAD (7 atoms): 66 s on 16 vCPUs (Intel Xeon).", "r²SCAN relaxation of a slab, in VASP (7 atoms): 104 s on 16 vCPUs (AMD EPYC).", "r²SCAN relaxation of a slab, from a shake, in VASP (7 atoms): 236 s on 16 vCPUs (AMD EPYC).", "a search of faces in a wider cell on the learned potential PET-MAD (28 atoms): 185 s on 16 vCPUs (AMD EPYC).", "r²SCAN relaxation of a slab, in VASP, 2 runs (28 atoms): 208 to 368 s each on 32 vCPUs (AMD EPYC).", "r²SCAN relaxation of a slab, from a shake, in VASP (28 atoms): 1,334 s on 32 vCPUs (AMD EPYC).", "a search of a guest's sites on the learned potential PET-MAD (28 atoms): 118 s on 16 vCPUs (AMD EPYC).", "r²SCAN single point of the closed cell, in VASP, 3 runs (28 atoms): 262 to 1,169 s each on 32 vCPUs (AMD EPYC, Intel Xeon).", "r²SCAN single point of a slab, in VASP, 4 runs (28 atoms): 342 to 1,577 s each on 32 vCPUs (AMD EPYC).", "r²SCAN single point of a partly opened cut, in VASP, 12 runs (28 atoms): 322 to 888 s each on 32 vCPUs (AMD EPYC, Intel Xeon).", "PBEsol relaxation of the crystal, in VASP (1 atoms): 38 s on 16 vCPUs (AMD EPYC).", "PBEsol single point of the closed cell, in VASP, 2 runs (28 atoms): 285 to 480 s each on 32 vCPUs (AMD EPYC, Intel Xeon).", "PBEsol single point of a slab, in VASP, 4 runs (28 atoms): 254 to 338 s each on 32 vCPUs (AMD EPYC).", "PBEsol single point of a partly opened cut, in VASP, 2 runs (28 atoms): 206 to 223 s each on 32 vCPUs (AMD EPYC).", "RPBE relaxation of the crystal, in VASP (1 atoms): 43 s on 16 vCPUs (AMD EPYC).", "RPBE single point of the closed cell, in VASP, 2 runs (28 atoms): 441 to 537 s each on 32 vCPUs (AMD EPYC, Intel Xeon).", "RPBE single point of a slab, in VASP, 4 runs (28 atoms): 289 to 365 s each on 32 vCPUs (AMD EPYC, Intel Xeon).", "RPBE single point of a partly opened cut, in VASP, 2 runs (28 atoms): 268 to 314 s each on 32 vCPUs (AMD EPYC, Intel Xeon).", "r²SCAN+rVV10 single point of the closed cell, in VASP, 2 runs (28 atoms): 771 to 982 s each on 32 vCPUs (AMD EPYC).", "r²SCAN+rVV10 single point of a slab, in VASP, 4 runs (28 atoms): 476 to 710 s each on 32 vCPUs (AMD EPYC, Intel Xeon).", "r²SCAN+rVV10 single point of a partly opened cut, in VASP, 2 runs (28 atoms): 374 to 475 s each on 32 vCPUs (AMD EPYC, Intel Xeon).", "r²SCAN relaxation of the crystal with its guest, in VASP (28 atoms): 303 s on 32 vCPUs (AMD EPYC)."]}